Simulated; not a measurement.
{"formula": "MnIr6In5", "space_group": "Cmmm", "property": "Bader charges", "method": {"name": "r²SCAN, with Bader's analysis of the density", "program": "our DFT code", "known_error": "In our tests on over 100 crystals, our DFT code's and VASP's mean charges of an element differed by 0.01 e in the median, and by about 0.3 e at most, in perchlorates, where our DFT code's match a calculation with all the electrons."}, "notes": ["A Bader charge is not an oxidation state: in a salt it's usually smaller, and in an alloy it also counts how the atoms share the space.", "Our own script averages the atoms' charges, and gives any maximum of the density on a bond between two like atoms of a non-metal or metalloid to those atoms.", "Electrons between the atoms, as in an electride, count as an atom's unless the density has a maximum there.", "The values leave out spin–orbit coupling.", "The remaining notes are on the crystal's structure and ground state.", "r²SCAN can give a metal moments that are too large, or that the real one lacks, and can choose the wrong order."], "structure": {"cell": {"a": 4.518, "b": 13.56, "c": 6.4}, "sites": [["Mn", "2a", 0, 0, 0], ["Ir", "4l", 0, 0.5, 0.2476], ["Ir", "8n", 0, 0.1654, 0.2466], ["In", "2d", 0, 0, 0.5], ["In", "4i", 0, 0.3363, 0], ["In", "4j", 0, 0.3328, 0.5]], "relaxed_in": "r²SCAN", "starting_structure": "a guess, made by putting other elements into a known structure and scaling its cell"}, "values": {"mean_charges_e": {"Mn": 0.99, "Ir": -0.92, "In": 0.91}, "mean_basin_volumes_Å3": {"Mn": 10.3, "Ir": 19.8, "In": 13.4}}, "ground_state": {"method": "r²SCAN", "program": "our DFT code", "energy_above_hull_meV_per_atom": 77, "magnetic_order": "ferromagnetic"}, "run_times": {"this_property": ["Our DFT code, r²SCAN single point with Bader charges (12 atoms, 640 k-points, spin-polarised): 84 s on 16 vCPUs (Intel Xeon)."]}}